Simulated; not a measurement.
{"title": "Cu dissolved in IrAl", "series": ["Cu in intermetallic compounds, on a host atom's site", "Guests in IrAl, on the Al site", "Guests in IrAl, on the Ir site"], "method": "Plane-wave PAW DFT in our DFT code, in a neutral periodic cell of the ideal crystal, of fixed size, at 0 K, with no zero-point energy or spin–orbit coupling. The learned potential PET-OMat-S 1.0 proposed starting structures, and gives none of the values. r²SCAN relaxed them with quicker settings: a 2×2×2 k-mesh, a smearing of 0.2 eV, coarser grids, larger cores for a host's late metals, and plane waves that fade out around 390 eV. r²SCAN's energies are single points at those structures, on a 5×5×5 mesh (interpolated from a coarser one) with that cutoff at 570 eV and a search for lower electronic and magnetic states, and are extrapolated from a smearing of 0.1 eV to none. PBEsol, RPBE and optB86b-vdW gave single points on the coarse mesh, with spin only where r²SCAN has moments and with those structures stretched to each one's own lattice, and take r²SCAN's correction for the mesh.", "definitions": "A solution energy is that of putting one guest atom in the crystal, and is positive where that costs energy. The guest comes from face-centred cubic Cu. A removed host atom joins its own pure element (face-centred cubic Ir; face-centred cubic Al), so energies for different sites aren't for one equilibrium. A relaxation volume is by how much the defect would swell a free crystal, from the cell's pressure. The strain energy is roughly what that swelling would take off the solution energy, and hasn't been taken off.", "known_errors": "These solution energies haven't been checked against measurements. In tests, a final mesh 1.6 times as dense moved 9 solution energies by 0.03 eV on average (0.9% of their size, and 0.06 eV at most). Cells of twice the size moved 15 solution energies by 0.05 eV on average (1.4% of their size, and 0.19 eV at most). VASP in our DFT code's place moved 9 solution energies by 0.01 eV on average (0.3% of their size, and 0.03 eV at most).", "doubts": ["Some of these results are doubtful; see the notes after them."], "host": {"name": "IrAl", "structure": "CsCl type", "space_group": "Pm-3m (221)", "r²SCAN lattice constants, Å": [2.994, 2.994, 2.994], "r²SCAN bulk modulus, GPa": 250, "supercell": "108 sites, at least 12.7 Å from their images", "formation energy, eV per atom": {"r²SCAN": -1.04, "PBEsol": -0.93, "RPBE": -0.92, "optB86b-vdW": -0.93}, "r²SCAN mean Bader charges, e": {"Ir": -2.33, "Al": 2.33}}, "sites": {"on the Ir site": {"solution energy, eV": {"against pure Ir": {"r²SCAN": 1.28, "PBEsol": 1.15, "RPBE": 1.18, "optB86b-vdW": 1.18}}, "agreement": "r²SCAN, PBEsol, RPBE and optB86b-vdW put it from 1.15 to 1.28 eV, a spread of 10% of r²SCAN's value.", "in r²SCAN": {"guest's nearest atoms' distances, Å": {"Al": [2.54, 2.54, 2.54, 2.54, 2.54, 2.54, 2.54, 2.54], "Ir": [3.01, 3.01, 3.01, 3.01, 3.01, 3.01]}, "guest's Bader charge, e": -0.73, "guest's Bader volume, Å³": 14.2, "guest's moment, μB": 0.0, "relaxation volume, Å³": -1.2, "those distances in the perfect crystal, Å": {"Al": [2.59, 2.59, 2.59, 2.59, 2.59, 2.59, 2.59, 2.59], "Ir": [2.99, 2.99, 2.99, 2.99, 2.99, 2.99]}, "guest's distance from the site, Å": 0.0, "largest move of a host atom, Å": 0.05, "strain energy of the fixed cell, eV": 0.0, "atoms around the guest (x y z from it, Å)": "Al 1.47 1.47 -1.47; Al 1.47 1.47 1.47; Al -1.47 1.47 -1.47; Al -1.47 -1.47 -1.47; Al 1.47 -1.47 1.47; Al 1.47 -1.47 -1.47; Al -1.47 -1.47 1.47; Al -1.47 1.47 1.47; Ir 0.00 0.00 -3.01; Ir 0.00 0.00 3.01; Ir 3.01 0.00 0.00; Ir -3.01 0.00 0.00; Ir 0.00 3.01 0.00; Ir 0.00 -3.01 0.00"}}, "on the Al site": {"solution energy, eV": {"against pure Al": {"r²SCAN": 1.28, "PBEsol": 1.2, "RPBE": 1.14, "optB86b-vdW": 1.12}}, "agreement": "r²SCAN, PBEsol, RPBE and optB86b-vdW put it from 1.12 to 1.28 eV, a spread of 12% of r²SCAN's value.", "in r²SCAN": {"guest's nearest atoms' distances, Å": {"Ir": [2.63, 2.63, 2.63, 2.63, 2.63, 2.63, 2.63, 2.63], "Al": [2.95, 2.95, 2.95, 2.95, 2.95, 2.95]}, "guest's Bader charge, e": 0.28, "guest's Bader volume, Å³": 9.8, "guest's moment, μB": 0.0, "relaxation volume, Å³": -1.8, "those distances in the perfect crystal, Å": {"Ir": [2.59, 2.59, 2.59, 2.59, 2.59, 2.59, 2.59, 2.59], "Al": [2.99, 2.99, 2.99, 2.99, 2.99, 2.99]}, "guest's distance from the site, Å": 0.0, "largest move of a host atom, Å": 0.04, "strain energy of the fixed cell, eV": 0.0, "atoms around the guest (x y z from it, Å)": "Ir -1.52 -1.52 1.52; Ir 1.52 -1.52 -1.52; Ir 1.52 1.52 -1.52; Ir 1.52 -1.52 1.52; Ir 1.52 1.52 1.52; Ir -1.52 1.52 1.52; Ir -1.52 -1.52 -1.52; Ir -1.52 1.52 -1.52; Al 0.00 0.00 2.95; Al 0.00 0.00 -2.95; Al 2.95 0.00 0.00; Al 0.00 2.95 0.00; Al 0.00 -2.95 0.00; Al -2.95 0.00 0.00"}}}, "notes_on_the_results": {"doubts": ["In r²SCAN this ideal crystal would gain by forming vacancies at any chemical potentials, so a real one probably differs from it, and nothing is given for an equilibrium.", "In r²SCAN the guest and a vacancy on the Ir sites still repel by 0.23 eV when 5.19 Å apart. If that comes from the cell's size, that site's solution, binding and activation energies are off by up to as much.", "In r²SCAN the guest and a vacancy on the Al sites still repel by 0.31 eV when 5.19 Å apart. If that comes from the cell's size, that site's solution, binding and activation energies are off by up to as much."]}, "run_times": ["r²SCAN relaxation of the perfect supercell, in our DFT code (108 atoms): 48 s on 16 vCPUs (AMD EPYC).", "r²SCAN single points at the full cutoff, on the fine mesh with a search for lower electronic states, and on the coarse mesh, in our DFT code, 3 runs (108 atoms): 36 to 49 s each on one H100.", "single points in PBEsol, RPBE, optB86b-vdW, in our DFT code, 3 runs (108 atoms): 11 to 13 s each on one H100.", "relaxations of a reference crystal or molecule in each functional, in our DFT code, 8 runs (1 to 2 atoms): 6 to 18 s each on 8 vCPUs (AMD EPYC).", "a search for single sites' forms with the learned potential PET-OMat-S 1.0, which only proposes structures, 2 runs (108 atoms): 71 to 81 s each on 4 vCPUs (AMD EPYC).", "r²SCAN relaxations of one site, in our DFT code, 2 runs (108 atoms): 40 to 41 s each on 8 vCPUs (AMD EPYC)."]}